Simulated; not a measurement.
{"series": "Pairs of a vacancy of O with a defect on a site of Si in zircon-type HfSiO4, at the charge -3", "what_changes": "the partner", "about": "These values are gathered from the members' own records, and the series may have further members that aren't given here. A pair of members is compared in the methods that have both. The methods disagree on it if two put it in opposite orders, each by more than any stated margin, and it's otherwise too close to tell if one is within that margin. Signs are counted likewise. A percentage is null where the mean size is within the margin. Agreement between methods doesn't show that they're right.", "quantities": [{"quantity": "the relaxation volume with the Fermi level tied to the valence band's edge, in Å³", "methods_and_checks": ["Plane-wave PAW DFT, from supercells' stresses, with each method on its own lattice. Against measurements, and as a share of their mean size, HSE06 missed the volumes of 12 dopants in Si, Ge, GaAs and diamond by 20% on average, the pressure shifts of 16 levels in Si, Ge, GaAs and InP by 19%, and the traceless dipoles of 6 defects in Si and diamond by 26%, with every clear sign right. Most of those levels' shifts are largely the band's own. No other host was checked, and so no oxide or nitride."], "members": [{"member": "P on a site of Si", "HSE06": 9.4, "DD-r²SCAN": 8.8, "r²SCAN": 9.0}, {"member": "a vacancy of Si", "HSE06": 8.7, "DD-r²SCAN": 7.8, "r²SCAN": 8.0}], "agreement": {"margin": 0.7, "all methods": {"on_each_member's_sign": {"agree": 2, "disagree": 0}, "on_each_pair's_order": {"agree": 0, "disagree": 0, "too_close_to_tell": 1}}, "DD-r²SCAN against HSE06": {"on_each_member's_sign": {"agree": 2, "disagree": 0}, "on_each_pair's_order": {"agree": 0, "disagree": 0, "too_close_to_tell": 1}, "mean_difference": -0.75, "mean_absolute_difference_as_percent_of_the_mean_size": 8.3, "mean_absolute_difference_in_changes_between_members_as_percent_of_their_mean_size": 42.9}, "r²SCAN against HSE06": {"on_each_member's_sign": {"agree": 2, "disagree": 0}, "on_each_pair's_order": {"agree": 0, "disagree": 0, "too_close_to_tell": 1}, "mean_difference": -0.55, "mean_absolute_difference_as_percent_of_the_mean_size": 6.1, "mean_absolute_difference_in_changes_between_members_as_percent_of_their_mean_size": 42.9}}}]}